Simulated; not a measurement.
{"film": "amorphous In–Ga–Zn oxide (In:Ga:Zn = 2:1:3)", "defect": "one H in an oxygen vacancy", "series": "Single H atoms in oxygen vacancies in amorphous In–Ga–Zn oxide (In:Ga:Zn = 2:1:3), from site to site", "method": "Plane-wave PAW DFT in our DFT code, at the one k-point (¼, ¼, ¼) and at the film's own fixed lattice. r²SCAN found the structures, with the middle of a smooth cutoff at 330 eV in the searches and then at 540 eV. HSE06, DD-PBE0 and HISS are single points at those structures, at 510 eV. DD-PBE0 has 1/ε∞ = 0.26 of exact exchange, by the film's calculated ε∞, and HISS is a double range-separated hybrid. An even number of electrons was relaxed without spin, and then tested for a lower magnetic state in r²SCAN, but in the hybrids only at saddles with a narrow gap. \"HSE06, relaxed\" is no single point, but has each structure converged again in HSE06. At each charge DFT relaxed starting structures about the site, and for a full shell that stayed there a learned potential proposed more. The lowest form at the site was taken, which needn't be the lowest in the cell. Where hops were searched, it then settled, step by step, into any lower minimum that it reaches with its electrons kept, either over less than 0.2 eV or, if that minimum is no hop away, by a way no higher than its lowest hop. Values are for the settled form unless they say otherwise. Only forms with the H on metal were searched, and a hydroxyl beside trapped electrons may lie lower. Further electrons count as the defect's if a metal within 4.2 Å of the H has a good share of them, so their trap may be a new bond beside it. Some starts at −1 moved metals or an O by 1 to 3 Å to make room for one, and how fast such a form arises is unknown. The learned potential followed up only the first round of those starts, and only where that gave a new or lower form. A hop moves an O or H by over 1.5 Å to another site, or changes what an H is bonded to. It keeps any trapped electrons at every minimum and saddle on its way, and in r²SCAN has a barrier back of at least 0.15 eV. Its barrier is r²SCAN's highest saddle over the start, with no zero-point energy or correction for images. Where it has several, those within 0.1 eV of that one were tested too, and some lower ones, as where its prefactor is large. Its rate adds the waiting time over any of them that lengthens the wait by a quarter or more in some method. An untested one may still be the slowest. A rate is along that one way, and counts no time in any minimum but the start. A hop's end may fall further. A single hop may be undone, so these aren't the activation energies of diffusion. Climbing-image nudged elastic bands (NEBs) ran towards the likeliest neighbouring minima. A saddle was sought at each hump, and any that converged was relaxed down both sides, until saddles, or NEBs with no hump, joined the two ends, or a few rounds had run. The lowest hops found are given, with each sort of end in turn. Rates are from harmonic transition-state theory with quantum modes and no thermal expansion, times Skodje and Truhlar's tunnelling factor for a parabolic barrier. A prefactor is one saddle's rate divided by exp(−barrier/kT), so it includes the zero-point energy, which the barrier leaves out. Every method's rate has r²SCAN's prefactor, in which any other mode within 15 cm⁻¹ of zero counts as 15. The modes are the whole cell's, at the lower cutoff. Structures and charges are r²SCAN's. In, Ga and Zn count as bonded to O within 2.65, 2.35 and 2.5 Å, and to H within 2.45, 2.2 and 2.25. A bond to O is broken or made if it passes that by 0.15 Å on both sides. Coordinates are in Å from the O, the vacant site, the H or the middle of two H.", "film's_making": "The film is modelled by 7 cubic, periodic and stoichiometric cells of 162 atoms, with no surface and no hydrogen of their own. A learned potential cooled each from a melt, at 10 K/ps from 1,900 to 700 K, at no pressure. 3 more of this film's cells were dropped for beginning to crystallise. r²SCAN relaxed the cells to zero pressure, though a cube keeps a shear stress of about 1 GPa, and aged them: it put a vacancy (neutral, and +2) or a proton at each O, or a hydride beside each metal atom, relaxed, undid that and relaxed again, and kept any form that was over 0.04 eV lower with no O–O or metal–metal bond. A wider search can still find lower ones. A sputtered or ALD film isn't made so, and its structure may differ.", "known_errors": "At 34 sites r²SCAN's search was repeated with twice the effort and another seed. Of their 50 lowest barriers, 37 stayed within 0.05 eV. The rest moved by a median of 24%, and three several-fold, mostly as the defect began in another form. At the full cutoff and with opposite finite differences, 12 hops' r²SCAN prefactors moved by 0.08 of a decade (root mean square; 20%), but the harmonic approximation itself wasn't tested. Converged again in cells eight times as large, in r²SCAN at the lower cutoff, 61 barriers moved by 0.10 eV (root mean square; 12% of their mean), and most where the defect rearranges the film widely. Nine more had saddles whose filled level lay over r²SCAN's conduction edge or within 0.3 eV of it, and at least four of those ionised. Even with their electrons kept at the defect, the nine fell by 25% on average (17% in HSE06 at those structures), and two by over 75%. At the same structures, 31 r²SCAN barriers differed in VASP by 0.05 eV (root mean square; 6%). Against the RPA at the same structures, 36 barriers of defects with H were on average 12% lower in r²SCAN, and 7 to 8% in HSE06 and DD-PBE0, while HISS's scattered by 12%. For 24 of bare vacancies, the root mean square difference was 5% in HSE06 and DD-PBE0, 10% in r²SCAN and 14% in HISS.", "lab_check": "We found no measured barrier or rate that is known to be this defect's, so these values are unchecked. Models of films' anneals and transistors' drift that were built on like calculations have missed their tests against measurements.", "cell": {"atoms": "In24 Ga12 Zn36 O90", "side_Å": 12.56, "film's_density_g/cm³": 6.06}, "site": "cell 6, site 136 (InZn3), an O that was chosen at random, apart from its cell's others", "charges": [{"charge": "+1", "start": {"vacant_O_site_in_the_perfect_film,_which_isn't_the_chosen_one": {"its_metals_(and_how_many_O_each_has)": "Zn at 2.09 Å (5 O), Zn at 2.17 Å (5 O), In at 2.21 Å (6 O), In at 2.25 Å (6 O), In at 2.38 Å (6 O)", "Bader_charge_e": -1.3, "electron's_potential_energy_over_the_mean_at_O_eV": 0.43}, "hydrogen_is": "H on metal", "hydrogen": [{"nearest_O_Å": 2.392, "its_metals": "In at 1.80 Å (4 O), Zn at 2.02 Å (4 O), Zn at 2.21 Å (4 O)", "Bader_charge_e": -0.42}]}, "search": "72 relaxations at neighbouring places, 31 NEBs and 36 saddles", "ionising": "It can give electrons to the conduction band, as it becomes a hydroxyl. In r²SCAN the lowest such way found has its top 0.65 eV over the start. That is only an upper bound, and has no rate, since the band lies well over its true edge at this k-point. That way is lower than any hop that was found at this charge, so in r²SCAN it would probably ionise first.", "hops": [{"hop": "H moves among the metals", "saddles_on_the_way": 1, "H_moves_Å": [4.07], "film's_change": {"furthest_move": "O by 1.59 Å", "move_over_0.5_Å": "4 O and 1 Ga", "bonds_broken": "3 In–O, 1 Ga–O and 2 Zn–O", "bonds_made": "1 In–O and 2 Zn–O"}, "saddle": {"its_unstable_mode_moves_most": "H", "hydrogen": [{"nearest_O_Å": 2.392, "its_metals": "Zn at 1.76 Å (4 O), In at 2.29 Å (5 O)", "Bader_charge_e": -0.43}], "atoms_within_3.5_Å_of_the_moving_H_xyz": "H 0.00 0.00 0.00; Zn 0.84 -0.26 1.52; In 0.99 -1.58 -1.34; O 1.94 0.40 -1.35; O -0.39 1.12 2.13; Zn 0.35 1.31 -2.04; O 1.11 -2.10 0.69; O -0.90 -1.07 -2.19; O -2.75 0.50 0.28; Ga 2.60 1.43 0.11; Ga -2.09 0.43 2.27; Zn -2.54 0.31 -1.81; O 2.89 0.06 1.30; O -1.52 1.81 -2.30; O 1.59 2.75 0.93; In -0.71 -2.93 1.45; Ga -0.22 2.90 1.65; O -1.96 -1.44 2.43", "imaginary_wavenumber_cm⁻¹": 101}, "end": {"hydrogen_is": "H on metal", "hydrogen": [{"nearest_O_Å": 2.357, "its_metals": "Ga at 1.61 Å (4 O), Zn at 1.82 Å (4 O)", "Bader_charge_e": -0.45}]}, "end_over_the_start_eV": {"r²SCAN": 0.05, "HSE06": 0.11, "DD-PBE0": 0.11, "HISS": 0.13, "HSE06, relaxed": 0.09}, "barrier_eV": {"r²SCAN": 0.88, "HSE06": 0.97, "DD-PBE0": 0.98, "HISS": 1.11, "HSE06, relaxed": 0.97}, "barrier's_range_across_methods": {"eV": 0.22, "percent_of_their_mean": 23}, "zero-point_change_eV": -0.04, "rates": {"100 °C": {"prefactor_THz": 14.0, "log10_of_the_rate_per_second": {"r²SCAN": 1.2, "HSE06": 0.0, "DD-PBE0": -0.2, "HISS": -1.8, "HSE06, relaxed": 0.0}, "range_in_decades": 3.0, "H's_rate_over_D's": 1.2}, "250 °C": {"prefactor_THz": 11.0, "log10_of_the_rate_per_second": {"r²SCAN": 4.5, "HSE06": 3.7, "DD-PBE0": 3.6, "HISS": 2.4, "HSE06, relaxed": 3.7}, "range_in_decades": 2.1, "H's_rate_over_D's": 1.2}, "400 °C": {"prefactor_THz": 10.0, "log10_of_the_rate_per_second": {"r²SCAN": 6.4, "HSE06": 5.7, "DD-PBE0": 5.6, "HISS": 4.7, "HSE06, relaxed": 5.7}, "range_in_decades": 1.7, "H's_rate_over_D's": 1.1}}}, {"hop": "from H on metal to a hydroxyl", "saddles_on_the_way": 2, "H_moves_Å": [2.36], "film's_change": {"furthest_move": "O by 1.50 Å", "move_over_0.5_Å": "3 O and 1 In", "bonds_broken": "2 In–O and 3 Zn–O", "bonds_made": "3 In–O"}, "saddle": {"its_unstable_mode_moves_most": "H", "hydrogen": [{"nearest_O_Å": 1.423, "next_O_Å": 2.72, "between_those_O_Å": 3.33, "nearest_O's_metals": "Zn at 2.04 Å (4 O), In at 2.12 Å (5 O), In at 2.37 Å (6 O)", "its_metals": "Zn at 1.87 Å (3 O), Zn at 2.00 Å (4 O)", "Bader_charge_e": -0.06}], "atoms_within_3.5_Å_of_the_moving_H_xyz": "H 0.00 0.00 0.00; O 0.61 0.50 -1.19; Zn -1.73 0.23 0.68; Zn -0.26 -1.32 -1.48; In 0.73 -1.17 2.10; In 2.57 -0.06 -0.62; O -1.33 2.17 0.94; Zn -1.29 2.20 -1.10; O -2.44 0.57 -1.24; O 1.58 -2.06 -1.06; O 2.52 -0.20 1.46; O -0.55 0.24 3.14; O -1.69 -2.65 -1.50", "imaginary_wavenumber_cm⁻¹": 1371}, "end": {"hydrogen_is": "a hydroxyl", "hydrogen": [{"nearest_O_Å": 0.972, "next_O_Å": 2.34, "between_those_O_Å": 2.94, "nearest_O's_metals": "Zn at 2.08 Å (4 O), In at 2.19 Å (5 O), In at 2.30 Å (6 O)", "Bader_charge_e": 0.58}], "trapped_electrons": {"of_the_highest_filled_level": "In with 4 O has 17% (and gains 0.75 e), Zn with 3 O has 9% (and gains 0.24 e), Zn with 4 O has 7% (and gains 0.14 e)", "closest_of_those_metals": "In–Zn at 2.86 Å, against 3.40 in the perfect film"}}, "end_over_the_start_eV": {"r²SCAN": 0.15, "HSE06": 0.18, "DD-PBE0": 0.19, "HISS": 0.43, "HSE06, relaxed": 0.18}, "barrier_eV": {"r²SCAN": 1.56, "HSE06": 1.77, "DD-PBE0": 1.81, "HISS": 2.22, "HSE06, relaxed": 1.78}, "barrier's_range_across_methods": {"eV": 0.66, "percent_of_their_mean": 36}, "zero-point_change_eV": -0.14, "rates": {"100 °C": {"prefactor_THz": 11000.0, "log10_of_the_rate_per_second": {"r²SCAN": -5.1, "HSE06": -7.9, "DD-PBE0": -8.4, "HISS": -13.9, "HSE06, relaxed": -7.9}, "range_in_decades": 8.9, "H's_rate_over_D's": 5.0}, "250 °C": {"prefactor_THz": 2200.0, "log10_of_the_rate_per_second": {"r²SCAN": 0.3, "HSE06": -1.7, "DD-PBE0": -2.1, "HISS": -6.0, "HSE06, relaxed": -1.8}, "range_in_decades": 6.3, "H's_rate_over_D's": 2.3}, "400 °C": {"prefactor_THz": 1200.0, "log10_of_the_rate_per_second": {"r²SCAN": 3.4, "HSE06": 1.8, "DD-PBE0": 1.5, "HISS": -1.5, "HSE06, relaxed": 1.8}, "range_in_decades": 4.9, "H's_rate_over_D's": 1.9}}, "notes": ["Its prefactor is unusually large, as the modes are much softer at the saddle. The harmonic rate may be too high, or another of its saddles may limit it."]}, {"hop": "from H on metal to a hydroxyl", "saddles_on_the_way": 2, "H_moves_Å": [3.35], "film's_change": {"furthest_move": "O by 1.41 Å", "move_over_0.5_Å": "3 O, 1 In and 2 Zn", "bonds_broken": "2 In–O and 4 Zn–O", "bonds_made": "2 In–O and 1 Zn–O"}, "saddle": {"its_unstable_mode_moves_most": "H", "hydrogen": [{"nearest_O_Å": 1.478, "its_metals": "Zn at 1.98 Å (4 O), In at 2.03 Å (4 O)", "Bader_charge_e": -0.05}], "atoms_within_3.5_Å_of_the_moving_H_xyz": "H 0.00 0.00 0.00; O -1.19 0.80 0.36; Zn 0.03 -1.78 -0.88; In 1.97 -0.08 0.49; Zn -0.71 2.02 -0.93; Zn -2.74 -0.39 -0.06; O 0.86 -1.05 2.42; O 1.37 1.56 1.84; O -2.01 -2.11 -0.90; O 0.01 -1.20 -2.92; Zn -1.51 2.15 1.80; Zn 1.40 0.16 -2.91; Ga 0.50 0.58 3.21; O -0.15 -3.25 0.65", "imaginary_wavenumber_cm⁻¹": 1172}, "end": {"hydrogen_is": "a hydroxyl", "hydrogen": [{"nearest_O_Å": 0.97, "next_O_Å": 2.35, "between_those_O_Å": 2.69, "nearest_O's_metals": "Zn at 1.98 Å (3 O), Zn at 2.05 Å (4 O), Zn at 2.12 Å (5 O)", "Bader_charge_e": 0.58}], "trapped_electrons": {"of_the_highest_filled_level": "In with 4 O has 19% (and gains 0.78 e), Zn with 3 O has 11% (and gains 0.28 e), Zn with 4 O has 5% (and gains 0.11 e)", "closest_of_those_metals": "In–Zn at 2.75 Å, against 3.40 in the perfect film"}}, "end_over_the_start_eV": {"r²SCAN": 0.29, "HSE06": 0.36, "DD-PBE0": 0.39, "HISS": 0.81, "HSE06, relaxed": 0.34}, "barrier_eV": {"r²SCAN": 1.59, "HSE06": 1.73, "DD-PBE0": 1.75, "HISS": 2.03, "HSE06, relaxed": 1.72}, "barrier's_range_across_methods": {"eV": 0.44, "percent_of_their_mean": 25}, "zero-point_change_eV": -0.08, "rates": {"100 °C": {"prefactor_THz": 970.0, "log10_of_the_rate_per_second": {"r²SCAN": -6.4, "HSE06": -8.4, "DD-PBE0": -8.7, "HISS": -12.4, "HSE06, relaxed": -8.3}, "range_in_decades": 5.9, "H's_rate_over_D's": 3.2}, "250 °C": {"prefactor_THz": 360.0, "log10_of_the_rate_per_second": {"r²SCAN": -0.7, "HSE06": -2.1, "DD-PBE0": -2.3, "HISS": -5.0, "HSE06, relaxed": -2.1}, "range_in_decades": 4.2, "H's_rate_over_D's": 2.1}, "400 °C": {"prefactor_THz": 250.0, "log10_of_the_rate_per_second": {"r²SCAN": 2.5, "HSE06": 1.4, "DD-PBE0": 1.3, "HISS": -0.8, "HSE06, relaxed": 1.5}, "range_in_decades": 3.3, "H's_rate_over_D's": 1.8}}}]}], "note_on_the_runs": "A run of rough relaxations has up to four, with the time of all and the steps of the longest.", "run_times": ["rough r²SCAN relaxations of a search, in our DFT code, 18 runs (162 atoms): 236 to 515 s each on 8 vCPUs (AMD EPYC).", "rough r²SCAN bands, with their saddles and descents, in our DFT code, 31 runs (162 atoms): 77 to 1,684 s each on 8 vCPUs (AMD EPYC).", "r²SCAN saddle search and single point, in our DFT code, 4 runs (162 atoms): 167 to 244 s each on 8 vCPUs (AMD EPYC).", "single points in HSE06, DD-PBE0, HISS, with the search for lower states, in our DFT code, 3 runs (162 atoms): 36 to 85 s each on one H200.", "HSE06 saddle search and single point, in our DFT code (162 atoms): 28 s on one H200.", "r²SCAN relaxation and single point, in our DFT code, 3 runs (162 atoms): 149 to 241 s each on 8 vCPUs (AMD EPYC).", "HSE06 relaxation and single point, in our DFT code, 2 runs (162 atoms): 23 to 24 s each on one H200.", "the whole cell's rough r²SCAN force constants, by finite differences, in our DFT code, 4 runs (162 atoms): 148 to 163 s each on one H200.", "single points in HSE06, DD-PBE0, HISS, with the search for lower states, in our DFT code, 3 runs (162 atoms): 899 to 3,657 s each on 16 vCPUs (Intel Xeon).", "HSE06 saddle search and single point, in our DFT code, 2 runs (162 atoms): 729 to 887 s each on 16 vCPUs (AMD EPYC, Intel Xeon).", "HSE06 relaxation and single point, in our DFT code (162 atoms): 970 s on 16 vCPUs (Intel Xeon)."]}